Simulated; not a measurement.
{"formula": "FrAg(NO3)2", "space_group": "C2/m", "property": "orbital make-up of the electronic states", "method": {"name": "r²SCAN, with Löwdin's projections of the states", "program": "our DFT code", "known_error": "In our tests on 61 crystals, our DFT code and VASP agreed within 0.05 eV on a centre and 1 point on a share nine times in ten, but another choice of orbitals often changes a share by 10 to 60% of itself, and typically moves a centre by 0.1 eV, or by 0.3 for an early metal's d and 0.7 for a metal's p."}, "notes": ["Our DFT code projects the states on free atoms' orbitals, made orthogonal by Löwdin's method, and our own script averages over energy, so counts and shares are approximate.", "A shell's centre is the mean energy of the middle 80% of its filled states, over all its element's atoms, and its marks are the means around their 10% and 90% points. Its count includes its share of the bonds, so a formally empty shell has one too.", "What a shell has below the lowest energy that is counted, as in the 2s bands of N, O and F, is left out, so its count can be short.", "Energies are from the valence-band top, and states are counted down to −12 eV. A shell may have gaps between its marks, so its centre is a mean and needn't be a level. Weight in a distant band can pull a mark far out, and the centre too.", "The shares of the highest filled and the lowest empty state are means over any states that are degenerate with them. Those within 0.3 eV can differ, since a flatter band nearby can outweigh that state.", "The rest of the states lies in shells that aren't named, such as most elements' outer s, or in no orbital, as between the atoms. Most metals' empty p shells aren't projected on, so their neighbours' counts and shares take in part of that weight.", "The values leave out spin–orbit coupling.", "The remaining notes are on the crystal's structure and ground state.", "Nearly all the compounds of Fr from which the hull is built are copies of like elements' compounds, so a missing competing phase is likelier than usual.", "r²SCAN puts Cu's and Ag's filled d levels too high, so such a compound's gap is typically 0.8 to 1.5 eV too narrow, and can close."], "values": {"filled_shells": {"Ag 4d": {"electrons_per_atom": 9.9, "centre_eV": -1.22, "lower_mark_eV": -2.8, "upper_mark_eV": -0.2}, "N 2p": {"electrons_per_atom": 1.8, "centre_eV": -8.25, "lower_mark_eV": -8.9, "upper_mark_eV": -7.6}, "O 2p": {"electrons_per_atom": 4.5, "centre_eV": -3.74, "lower_mark_eV": -8.7, "upper_mark_eV": -0.8}}, "shares_within_0.3_eV_of_the_valence_band_top_percent": {"O 2p": 58, "Ag 4d": 40, "the rest": 1}, "shares_within_0.3_eV_of_the_conduction_band_bottom_percent": {"O 2p": 52, "N 2p": 36, "Ag 4d": 1, "the rest": 12}, "shares_of_the_highest_filled_state_percent": {"O 2p": 52, "Ag 4d": 46, "the rest": 2}, "shares_of_the_lowest_empty_state_percent": {"O 2p": 45, "N 2p": 33, "Ag 4d": 1, "the rest": 21}}, "structure": {"cell": {"a": 20.844, "b": 5.669, "c": 5.509, "beta": 95.35}, "sites": [["Fr", "4i", 0.0915, 0, 0.2822], ["Ag", "4i", 0.3219, 0, 0.1827], ["N", "4i", 0.2596, 0, 0.6666], ["N", "4i", 0.4603, 0, 0.2356], ["O", "4i", 0.218, 0, 0.8147], ["O", "4i", 0.2424, 0, 0.4409], ["O", "4i", 0.3186, 0, 0.7392], ["O", "4i", 0.4802, 0, 0.7426], ["O", "8j", 0.0708, 0.3085, 0.7759]], "relaxed_in": "r²SCAN", "starting_structure": "a guess, made by putting other elements into another crystal's structure, with its cell estimated from like compounds, by learned potentials and a fit to DFT's volumes"}, "ground_state": {"method": "r²SCAN", "program": "our DFT code", "energy_above_hull_meV_per_atom": 0, "magnetic_order": "none"}, "run_times": {"this_property": ["Our DFT code, r²SCAN single point with density of states (20 atoms, 5×5×5 k-mesh, 10×10×10 k-mesh for the density of states): 99 s on 16 vCPUs (Intel Xeon)."]}}